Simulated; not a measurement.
{"subject": "Diffusion of B as an interstitial along the (131) twin boundary of TiSi2 (C54)", "series": ["Interstitials diffusing along the (131) twin boundary of TiSi2 (C54), in which the moving element changes", "Diffusion of B as an interstitial along grain boundaries of TiSi2 (C54), in which the boundary changes"], "method": "Plane-wave PAW r²SCAN, at a cutoff of 360 eV, with no spin–orbit coupling, zero-point energy, tunnelling or entropy. The periodic cell has 144 sites and one defect, 8.3 Å from its images. Its size is fixed, as are the atoms at its second boundary, 13.7 Å away. The perfect crystal's cell has 96 sites, and meshes that are about as dense. A learned potential proposed the defect's forms and the hops between them, some of several atoms at once, within about 4.5 Å of the boundary. An optimiser of ours then relaxed on r²SCAN's forces the forms that might be lowest, and the forms and saddles of the lowest routes, aiming at 0.03 eV/Å, on 5 k-points and with a Gaussian smearing of 0.25 eV. Those runs had no spin. Hops in which atoms pass from site to site in a ring round the cell, or that take an antisite about half its width from the rest of the defect, were left out. Each relaxed hop was traced from end to end, in steps that move no atom by more than about 1 Å, so a short one may have no points but its ends and its top. No frequencies were calculated. Each energy is a single point on 27 k-points, with a search for lower electronic states, extrapolated from a smearing of 0.15 eV. There the program solves a few k-points and interpolates to the rest, and the search's trials take a coarser mesh. The other methods are such single points on r²SCAN's deciding structures, on 27 k-points, scaled to their own volume of TiSi2: PBEsol (330 eV, lengths × 0.996) and RPBE (330 eV, lengths × 1.0114). Lengths, charges and moments are r²SCAN's. A route is a chain of hops that carries B on without end, at least partly along the named direction, and its migration barrier is its highest point over that defect's lowest form. Each migration barrier counts from the lowest state in its own cell, so where the boundary binds the mover it can have a higher one than the crystal and still carry more.", "known_errors": "In random cases without a gap, a second search, twice as hard and on another potential, changed the easiest direction's value by 0.03 eV on average (2% of the mean value), and by over 0.1 eV in 4 of 32, and the other direction's by 0.02 eV on average (1% of the mean value), and by over 0.1 eV in 3 of 32. In tests, mostly of metals' grain boundaries, a new search in a cell of about twice the area changed the easiest direction's value by 0.15 eV on average (8% of the mean value), and by over 0.1 eV in 7 of 12, and the other direction's by 0.13 eV on average (6% of the mean value), and by over 0.1 eV in 3 of 11. One ordered boundary or interface at 0 K isn't a real one, which is more disordered and has many routes.", "lab_check": "Too few measurements could be compared to pass or fail our migration barriers in conducting compounds. The mean error of r²SCAN was 1.56 eV for 3 loosely measured activation energies of guests in films of TiN (205% of their size, with all of ours too high). Such measurements disagree widely, and a film may have open gaps between its grains.", "clean_boundary": {"method": "r²SCAN", "crystal": "C54", "disorientation_deg": 66.71, "energy_J_m2": 0.543, "excess_volume_A": -0.03, "work_of_separation_J_m2": 3.09, "roomiest_hole_radius_A": 1.89, "roomiest_hole_radius_in_the_bulk_A": 1.74, "repeat_in_coincidence_cells": 1, "found_by": "A search of 1,175 trials on interatomic potentials, ranked by the learned PET-MAD, varied the grains' slide, the boundary's number of atoms and its repeat, at the crystal's composition. r²SCAN relaxed the lowest candidates, and this is the lowest of those that ended soundly, or the simplest that ties with it."}, "in_the_perfect_crystal": [{"defect": "B as an interstitial", "searched": {"PET-MAD": {"starts": 29, "forms": 2, "paths": 24}, "r²SCAN": {"forms": 1, "paths": 1}}, "forms": [{"form": "A", "B": {"neighbours_A": {"Si": [2.0, 2.0, 2.03, 2.03]}, "next_atom_beyond_those_A": 2.49, "Voronoi_volume_A3": 9.4, "Bader_charge_e": -2.35}, "over_the_lowest_form_eV": {"r²SCAN": 0.0}}], "main_hops": [{"hop": 1, "between_forms": ["A", "A"], "atoms_that_move_A": [["B", 2.4]], "B_at_the_top": {"neighbours_A": {"Si": [1.93, 2.02, 2.3], "Ti": [2.21]}, "next_atom_beyond_those_A": 2.56, "Voronoi_volume_A3": 11.2}, "top_over_its_two_ends_eV": {"r²SCAN": [1.71, 1.71]}, "top_over_the_lowest_form_eV": {"r²SCAN": 1.71}}], "lowest_route_in_any_direction": {"hops_in_a_repeat": 2, "repeat_A": 4.75, "highest_hop": 1, "migration_barrier_eV": {"r²SCAN": 1.71, "PBEsol": 1.75, "RPBE": 1.6}}}], "at_the_boundary": [{"defect": "B as an interstitial", "searched": {"PET-MAD": {"starts": 224, "forms": 36, "paths": 270}, "r²SCAN": {"forms": 10, "paths": 6, "further_tops_looked_at": 28}}, "forms": [{"form": "A", "B": {"height_A": 0.75, "neighbours_A": {"Si": [1.91, 1.95, 1.99]}, "next_atom_beyond_those_A": 2.28, "Voronoi_volume_A3": 9.7, "Bader_charge_e": -2.49}, "over_the_lowest_form_eV": {"r²SCAN": 0.0}}, {"form": "B", "B": {"height_A": 2.15, "neighbours_A": {"Si": [2.0, 2.01, 2.03, 2.09]}, "next_atom_beyond_those_A": 2.42, "Voronoi_volume_A3": 9.7, "Bader_charge_e": -2.22}, "over_the_lowest_form_eV": {"r²SCAN": 0.66}}, {"form": "C", "B": {"height_A": 3.3, "neighbours_A": {"Si": [2.0, 2.01, 2.01, 2.03], "Ti": [2.46, 2.55, 2.56, 2.57]}, "next_atom_beyond_those_A": 3.23, "Voronoi_volume_A3": 9.3, "Bader_charge_e": -2.34}, "over_the_lowest_form_eV": {"r²SCAN": 0.71}}, {"form": "D", "B": {"height_A": 2.74, "neighbours_A": {"Si": [1.98, 2.01, 2.03, 2.04]}, "next_atom_beyond_those_A": 2.45, "Voronoi_volume_A3": 9.4, "Bader_charge_e": -2.35}, "over_the_lowest_form_eV": {"r²SCAN": 0.79}}, {"form": "E", "B": {"height_A": 0.58, "neighbours_A": {"Si": [1.97, 2.11, 2.12, 2.15, 2.16]}, "next_atom_beyond_those_A": 2.53, "Voronoi_volume_A3": 9.5, "Bader_charge_e": -1.97}, "over_the_lowest_form_eV": {"r²SCAN": 1.27}}], "main_hops": [{"hop": 1, "between_forms": ["C", "B"], "atoms_that_move_A": [["B", 2.26]], "B_at_the_top": {"height_A": 2.63, "neighbours_A": {"Si": [1.89, 2.02, 2.31], "Ti": [2.13]}, "next_atom_beyond_those_A": 2.65, "Voronoi_volume_A3": 10.9}, "top_over_its_two_ends_eV": {"r²SCAN": [1.09, 1.14]}, "top_over_the_lowest_form_eV": {"r²SCAN": 1.81}}, {"hop": 2, "between_forms": ["B", "E"], "atoms_that_move_A": [["B", 2.86]], "B_at_the_top": {"height_A": 1.47, "neighbours_A": {"Si": [2.0, 2.02, 2.07], "Ti": [2.23]}, "next_atom_beyond_those_A": 2.59, "Voronoi_volume_A3": 11.0, "Bader_charge_e": -1.77}, "top_over_its_two_ends_eV": {"r²SCAN": [1.17, 0.56]}, "top_over_the_lowest_form_eV": {"r²SCAN": 1.83}}, {"hop": 3, "between_forms": ["D", "C"], "atoms_that_move_A": [["B", 2.25]], "B_at_the_top": {"height_A": 2.85, "neighbours_A": {"Si": [1.91, 2.02, 2.32, 2.44, 2.54], "Ti": [2.1, 2.5]}, "next_atom_beyond_those_A": 2.83, "Voronoi_volume_A3": 10.3, "Bader_charge_e": -1.7}, "top_over_its_two_ends_eV": {"r²SCAN": [1.17, 1.25]}, "top_over_the_lowest_form_eV": {"r²SCAN": 1.96}}, {"hop": 4, "between_forms": ["A", "D"], "atoms_that_move_A": [["B", 2.24]], "B_at_the_top": {"height_A": 1.3, "neighbours_A": {"Si": [1.95, 1.96]}, "next_atom_beyond_those_A": 2.29, "Voronoi_volume_A3": 11.0, "Bader_charge_e": -1.83}, "top_over_its_two_ends_eV": {"r²SCAN": [1.97, 1.18]}, "top_over_the_lowest_form_eV": {"r²SCAN": 1.97}}], "lowest_route_along_[10-1]": {"hops_in_a_repeat": 6, "repeat_A": {"[10-1]": 1.38, "normal to [10-1]": 7.48}, "highest_hop": 4, "migration_barrier_eV": {"r²SCAN": 1.97, "PBEsol": 1.89, "RPBE": 1.81}}, "lowest_route_along_the_normal_to_[10-1]": {"hops_in_a_repeat": 6, "repeat_A": {"[10-1]": 1.38, "normal to [10-1]": 7.48}, "highest_hop": 4, "migration_barrier_eV": {"r²SCAN": 1.97, "PBEsol": 1.89, "RPBE": 1.81}}}], "result": {"in the perfect crystal": {"migration_barrier_eV": {"r²SCAN": 1.71, "PBEsol": 1.75, "RPBE": 1.6}}, "along [10-1]": {"migration_barrier_eV": {"r²SCAN": 1.97, "PBEsol": 1.89, "RPBE": 1.81}}, "along the normal to [10-1]": {"migration_barrier_eV": {"r²SCAN": 1.97, "PBEsol": 1.89, "RPBE": 1.81}}, "segregation_energy_eV_negative_if_bound": {"r²SCAN": -0.32, "PBEsol": -0.3, "RPBE": -0.31}, "easiest_top_over_the_lowest_state_in_the_perfect_crystal_eV": {"r²SCAN": 1.65, "PBEsol": 1.59, "RPBE": 1.5}, "easiest_direction_less_the_perfect_crystal_eV": {"r²SCAN": 0.27, "PBEsol": 0.14, "RPBE": 0.21}, "agreement": "The methods agree on the sign. In r²SCAN, PBEsol and RPBE the migration barrier is higher along the boundary. They span 0.13 eV, or 48% of the largest.", "with_the_segregation_energy_counted": {"about": "That difference plus the segregation energy is the change in the activation energy of the flux that this defect carries, while it's dilute and in equilibrium with the perfect crystal. A strongly bound one soon fills its sites, and then gains less. Another defect may carry more.", "easiest_direction_less_the_perfect_crystal_eV": {"r²SCAN": -0.05, "PBEsol": -0.16, "RPBE": -0.1}, "agreement": "In PBEsol and RPBE that flux has a lower activation energy along the boundary. In r²SCAN the difference is within 0.05 eV of zero. They span 0.11 eV, or 69% of the largest."}, "log10_rates": {"about": "The common logarithm of (kT/h) exp(−E/kT), per second, with that migration barrier as E. The prefactor is assumed, and entropies and correlation are left out, so it may be off by a few powers of ten. It's for a defect that is already there.", "at_100_C": {"easiest direction": {"r²SCAN": -13.7, "PBEsol": -12.6, "RPBE": -11.6, "spread": 2.1}, "perfect crystal": {"r²SCAN": -10.2, "PBEsol": -10.7, "RPBE": -8.7, "spread": 2.0}}, "at_400_C": {"easiest direction": {"r²SCAN": -1.6, "PBEsol": -1.0, "RPBE": -0.4, "spread": 1.2}, "perfect crystal": {"r²SCAN": 0.3, "PBEsol": 0.0, "RPBE": 1.2, "spread": 1.2}}}}, "structures": {"of": "B as an interstitial, at the boundary, relaxed in r²SCAN", "cell_A": [[6.2638, 7.4844, 0.0], [-3.5063, 7.4844, 0.0], [0.0, 0.0, 27.4326]], "boundary_at_z_A": 13.72, "symbols": "Si Ti Si Si Ti Si Si Ti Si Si Si Ti Si Ti Si Si Ti Si Si Ti Si Si Si Ti Ti Si Si Si Ti Si Si Ti Si Si Ti Si Si Ti Si Si Ti Si Ti Si Si Si Si Ti Si Ti Si Si Si Ti Si Ti Si Si Ti Si Ti Si Si Si Ti Si Si Ti Si Si Ti Si Si Ti Si Si Ti Si Ti Si Si Si Si Ti Ti Si Si Si Ti Si Si Ti Si Si Ti Si Si Ti Si Si Ti Si Ti Si Si Si Si Ti Si Ti Si Si Si Ti Si Ti Si Si Ti Si Ti Si Si Si Ti Si Si Ti Si Si Ti Si Si Ti Si Si Ti Si Ti Si Si Si Si Ti B", "lowest_form_A": [[5.22, 5.35, 0.4], [1.4, 2.96, 0.41], [2.6, 0.58, 0.45], [0.2, 0.77, 0.92], [2.74, 5.87, 0.96], [3.83, 3.39, 1.12], [1.33, 4.38, 25.55], [4.99, 6.91, 25.63], [2.51, 1.89, 25.68], [2.54, 6.44, 25.9], [4.92, 1.69, 26.01], [3.79, 4.06, 26.09], [6.6, 12.84, 0.4], [2.78, 10.45, 0.41], [3.98, 8.06, 0.45], [1.58, 8.26, 0.92], [4.12, 13.36, 0.96], [5.21, 10.88, 1.12], [2.71, 11.86, 25.55], [6.37, 14.4, 25.63], [3.89, 9.37, 25.68], [3.92, 13.92, 25.9], [6.3, 9.17, 26.01], [5.17, 11.55, 26.09], [5.13, 6.98, 2.62], [2.57, 1.95, 2.66], [1.44, 4.5, 2.72], [3.88, 4.83, 3.22], [5.03, 2.38, 3.22], [2.68, 7.37, 3.28], [1.41, 6.0, 4.95], [2.58, 3.52, 4.97], [3.76, 1.03, 4.99], [1.32, 1.38, 5.49], [3.85, 6.39, 5.51], [5.03, 3.91, 5.54], [3.75, 2.5, 7.18], [0.05, 0.04, 7.25], [2.57, 5.06, 7.26], [5.01, 5.4, 7.73], [1.31, 2.91, 7.82], [2.49, 0.44, 7.83], [3.73, 4.04, 9.44], [2.59, 6.51, 9.5], [4.89, 1.55, 9.52], [2.45, 1.9, 10.07], [1.31, 4.42, 10.12], [5.02, 6.92, 10.14], [4.9, 3.5, 11.5], [1.2, 0.56, 11.88], [3.71, 5.68, 12.0], [3.6, 0.85, 12.27], [1.31, 5.78, 12.3], [2.52, 3.4, 12.4], [1.08, 2.11, 14.14], [4.86, 4.47, 14.1], [3.68, 6.92, 14.19], [6.08, 6.69, 14.62], [3.55, 1.6, 14.76], [2.44, 4.07, 14.87], [1.15, 0.5, 16.36], [3.72, 5.52, 16.4], [4.83, 2.98, 16.53], [2.39, 2.64, 16.99], [1.26, 5.1, 16.97], [3.59, 0.1, 17.06], [4.86, 1.49, 18.72], [3.69, 3.96, 18.73], [2.51, 6.44, 18.76], [4.96, 6.11, 19.24], [2.42, 1.09, 19.28], [1.24, 3.58, 19.32], [2.52, 4.98, 20.95], [6.22, 7.45, 21.0], [3.68, 2.44, 21.03], [1.24, 2.1, 21.53], [4.96, 4.58, 21.56], [3.78, 7.06, 21.6], [2.51, 3.46, 23.26], [3.67, 0.97, 23.26], [1.36, 5.94, 23.29], [3.81, 5.58, 23.78], [4.95, 3.07, 23.84], [1.23, 0.6, 23.87], [6.5, 14.46, 2.62], [3.96, 9.43, 2.66], [2.82, 11.99, 2.72], [5.26, 12.32, 3.22], [6.4, 9.86, 3.23], [4.06, 14.86, 3.29], [2.79, 13.48, 4.95], [3.97, 11.01, 4.98], [5.14, 8.52, 5.0], [2.7, 8.86, 5.48], [5.23, 13.87, 5.52], [6.41, 11.39, 5.56], [5.14, 9.99, 7.2], [1.42, 7.52, 7.25], [3.97, 12.53, 7.28], [6.4, 12.88, 7.79], [2.68, 10.39, 7.78], [3.86, 7.91, 7.84], [5.14, 11.52, 9.51], [3.99, 14.07, 9.52], [6.27, 9.05, 9.55], [3.81, 9.4, 10.04], [2.74, 12.0, 9.91], [6.41, 14.38, 10.16], [6.29, 10.57, 11.84], [2.6, 8.06, 11.87], [5.1, 13.03, 11.94], [5.04, 8.54, 12.2], [2.69, 13.27, 12.26], [3.77, 10.86, 12.39], [2.55, 9.57, 14.43], [6.25, 11.99, 14.13], [5.06, 14.38, 14.17], [7.46, 14.15, 14.69], [4.97, 9.08, 14.72], [3.84, 11.6, 14.84], [2.52, 7.96, 16.4], [5.09, 13.0, 16.42], [6.22, 10.46, 16.48], [3.79, 10.13, 16.98], [2.64, 12.58, 16.98], [4.98, 7.58, 17.04], [6.24, 8.97, 18.71], [5.07, 11.45, 18.73], [3.89, 13.93, 18.75], [6.34, 13.59, 19.25], [3.8, 8.58, 19.27], [2.62, 11.06, 19.32], [3.9, 12.47, 20.95], [7.6, 14.94, 21.0], [5.06, 9.93, 21.03], [2.62, 9.58, 21.53], [6.34, 12.07, 21.56], [5.16, 14.55, 21.6], [3.89, 10.94, 23.26], [5.05, 8.46, 23.26], [2.74, 13.43, 23.29], [5.19, 13.07, 23.78], [6.33, 10.55, 23.84], [2.61, 8.08, 23.87], [4.79, 2.29, 12.97]], "top_of_the_easiest_route_A": [[5.22, 5.35, 0.4], [1.4, 2.96, 0.41], [2.6, 0.58, 0.45], [0.2, 0.77, 0.92], [2.74, 5.87, 0.96], [3.83, 3.39, 1.12], [1.33, 4.38, 25.55], [4.99, 6.91, 25.63], [2.51, 1.89, 25.68], [2.54, 6.44, 25.9], [4.92, 1.69, 26.01], [3.79, 4.06, 26.09], [6.6, 12.84, 0.4], [2.78, 10.45, 0.41], [3.98, 8.06, 0.45], [1.58, 8.26, 0.92], [4.12, 13.36, 0.96], [5.21, 10.88, 1.12], [2.71, 11.86, 25.55], [6.37, 14.4, 25.63], [3.89, 9.37, 25.68], [3.92, 13.92, 25.9], [6.3, 9.17, 26.01], [5.17, 11.55, 26.09], [5.14, 6.98, 2.62], [2.59, 1.95, 2.66], [1.46, 4.5, 2.73], [3.9, 4.84, 3.22], [5.04, 2.38, 3.22], [2.7, 7.37, 3.28], [1.45, 6.0, 4.95], [2.62, 3.52, 4.98], [3.8, 1.04, 4.99], [1.36, 1.38, 5.48], [3.89, 6.39, 5.52], [5.07, 3.91, 5.54], [3.82, 2.51, 7.2], [0.1, 0.04, 7.23], [2.63, 5.05, 7.27], [5.08, 5.41, 7.76], [1.37, 2.9, 7.79], [2.54, 0.43, 7.82], [3.82, 4.06, 9.48], [2.66, 6.54, 9.5], [4.98, 1.57, 9.51], [2.57, 1.93, 10.04], [1.36, 4.39, 10.02], [5.1, 6.92, 10.16], [4.99, 3.14, 11.68], [1.43, 0.6, 11.83], [3.88, 5.6, 11.96], [3.65, -0.25, 12.83], [1.52, 5.61, 12.11], [2.53, 3.38, 12.37], [0.91, 2.04, 14.05], [4.83, 4.51, 14.13], [3.51, 6.91, 14.13], [5.83, 6.7, 14.82], [3.41, 1.54, 14.67], [2.38, 4.03, 14.85], [1.05, 0.49, 16.41], [3.62, 5.51, 16.39], [4.75, 2.95, 16.44], [2.32, 2.63, 16.97], [1.18, 5.07, 17.01], [3.52, 0.1, 17.05], [4.8, 1.49, 18.7], [3.62, 3.96, 18.71], [2.45, 6.44, 18.76], [4.9, 6.1, 19.25], [2.36, 1.09, 19.28], [1.19, 3.57, 19.32], [2.47, 4.98, 20.94], [6.18, 7.45, 21.0], [3.64, 2.44, 21.02], [1.2, 2.09, 21.54], [4.92, 4.58, 21.57], [3.74, 7.06, 21.6], [2.49, 3.45, 23.25], [3.65, 0.97, 23.26], [1.34, 5.94, 23.28], [3.79, 5.58, 23.78], [4.93, 3.07, 23.84], [1.21, 0.6, 23.88], [6.52, 14.46, 2.62], [3.97, 9.43, 2.66], [2.84, 11.99, 2.73], [5.28, 12.32, 3.22], [6.42, 9.86, 3.22], [4.08, 14.86, 3.28], [2.83, 13.48, 4.95], [4.0, 11.01, 4.97], [5.18, 8.52, 4.99], [2.74, 8.87, 5.49], [5.27, 13.88, 5.51], [6.45, 11.39, 5.54], [5.19, 9.99, 7.19], [1.48, 7.52, 7.24], [4.02, 12.54, 7.27], [6.45, 12.88, 7.76], [2.75, 10.41, 7.8], [3.92, 7.92, 7.84], [5.18, 11.51, 9.47], [4.03, 14.03, 9.47], [6.36, 9.04, 9.52], [3.91, 9.39, 10.06], [2.77, 11.97, 10.08], [6.47, 14.41, 10.15], [6.35, 10.56, 11.74], [2.63, 8.07, 11.85], [5.11, 12.95, 11.75], [5.19, 8.53, 12.29], [2.8, 13.36, 12.4], [3.88, 10.9, 12.39], [2.33, 9.59, 14.08], [6.2, 12.02, 14.07], [4.67, 14.32, 14.3], [7.42, 14.06, 14.9], [4.78, 9.09, 14.76], [3.77, 11.55, 14.86], [2.46, 8.0, 16.39], [5.02, 12.99, 16.45], [6.14, 10.45, 16.46], [3.7, 10.14, 16.97], [2.56, 12.58, 16.97], [4.88, 7.58, 17.08], [6.18, 8.97, 18.71], [5.01, 11.44, 18.73], [3.82, 13.92, 18.76], [6.28, 13.58, 19.26], [3.74, 8.58, 19.28], [2.56, 11.06, 19.31], [3.85, 12.46, 20.95], [7.56, 14.94, 21.0], [5.02, 9.92, 21.03], [2.58, 9.58, 21.54], [6.3, 12.06, 21.57], [5.12, 14.54, 21.6], [3.87, 10.94, 23.26], [5.03, 8.46, 23.26], [2.71, 13.42, 23.29], [5.17, 13.07, 23.78], [6.31, 10.55, 23.85], [2.59, 8.08, 23.88], [3.99, 1.62, 12.42]]}, "run_times": ["search for forms and paths on the learned potential PET-MAD (145 atoms): 2,454 s on 16 vCPUs (AMD EPYC).", "r²SCAN relaxations of forms, paths and saddles in the DFT code, 22 runs (97 to 145 atoms): 78 to 1,222 s each on 8 vCPUs (AMD EPYC, AMD EPYC 9755, Intel Xeon 6975P-C).", "search for forms and paths on the learned potential PET-MAD, 10 runs (97 to 145 atoms): 2 to 898 s each on 8 vCPUs (AMD EPYC, Intel Xeon).", "r²SCAN single point, with a search for lower electronic states, in the DFT code, 9 runs (145 atoms): 28 to 38 s each on one H100.", "PBEsol stresses of the perfect crystal, for its lattice, in the DFT code (6 atoms): 76 s on 16 vCPUs (AMD EPYC).", "PBEsol single point, with a search for lower electronic states, in the DFT code, 3 runs (145 atoms): 18 to 23 s each on one H100.", "RPBE stresses of the perfect crystal, for its lattice, in the DFT code (6 atoms): 59 s on 16 vCPUs (AMD EPYC).", "RPBE single point, with a search for lower electronic states, in the DFT code, 3 runs (145 atoms): 19 to 22 s each on one H100.", "r²SCAN single point, with a search for lower electronic states, in the DFT code (144 atoms): 28 s on one H200.", "PBEsol single point, with a search for lower electronic states, in the DFT code (144 atoms): 19 s on one H200.", "RPBE single point, with a search for lower electronic states, in the DFT code (144 atoms): 22 s on one H200.", "r²SCAN single point, with a search for lower electronic states, in the DFT code, 3 runs (96 to 97 atoms): 278 to 423 s each on 8 vCPUs (AMD EPYC, AMD EPYC 9755).", "PBEsol single point, with a search for lower electronic states, in the DFT code, 3 runs (96 to 97 atoms): 115 to 195 s each on 8 vCPUs (AMD EPYC, AMD EPYC 9755).", "RPBE single point, with a search for lower electronic states, in the DFT code, 3 runs (96 to 97 atoms): 99 to 142 s each on 8 vCPUs (AMD EPYC, AMD EPYC 9755)."]}